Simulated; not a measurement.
{"film": "amorphous Ga–Zn oxide (Ga:Zn = 1:2)", "defect": "an added N₂ molecule", "method": "Plane-wave PAW DFT in our DFT code, at the one k-point (¼, ¼, ¼) and at the film's own fixed lattice. r²SCAN found the structures, with the middle of a smooth cutoff at 330 eV in the searches and then at 540 eV. HSE06, DD-PBE0 and HISS are single points at those structures, at 510 eV. DD-PBE0 has 1/ε∞ = 0.302 of exact exchange, by the film's calculated ε∞, and HISS is a double range-separated hybrid. An even number of electrons was relaxed without spin, and then tested for a lower magnetic state in r²SCAN, but not in the hybrids. \"HSE06, relaxed\" is no single point, but has each structure converged again in HSE06. At each charge DFT relaxed starting structures about the site. Where a first round of those gave a form of the wanted sort, with an even number of electrons, a learned potential proposed more. The lowest form of that sort was taken, which needn't be the lowest in the cell. Where hops were searched, it then settled, step by step, into any lower minimum that it reaches with its charge kept, either over less than 0.2 eV or, if that minimum is no hop away, by a way no higher than its lowest hop. The film wasn't annealed about it. Only whole, neutral N₂ was searched. The first starts lay within about 3.5 Å of the chosen O, and were followed wherever they relaxed to. No dispersion correction was added, which would lower a molecule's energy in the film. Its turning and rattling are treated as harmonic vibrations, which is crude in a wide void. A hop moves the defect by over 1.5 Å, or changes which anions are bonded to each other. It keeps its charge all the way, and in r²SCAN has a barrier back of at least 0.15 eV. Ways on which the charge leaves for a band weren't aimed at, and don't count. A hop may only cross the void that it's in, and leaving that can take several times as much, so the lowest doesn't show how mobile it is. It starts beside its cell's widest void, so the barriers to leaving that are probably higher than those between narrower places. A hop's barrier is r²SCAN's highest saddle over the start, with no zero-point energy or correction for images. Where it has several, those within 0.1 eV of that one were tested too, and some lower ones, as where its prefactor is large. Its rate adds the waiting time over any of them that lengthens the wait by a quarter or more in some method. An untested one may still be the slowest. A rate is along that one way, and counts no time in any minimum but the start. A hop's end may fall further. A single hop may be undone, so these aren't the activation energies of diffusion. Rates are from harmonic transition-state theory with quantum modes and no thermal expansion, times Skodje and Truhlar's tunnelling factor for a parabolic barrier. A prefactor is one saddle's rate divided by exp(−barrier/kT), so it includes the zero-point energy, which the barrier leaves out. Every method's rate has r²SCAN's prefactor, in which any other mode within 15 cm⁻¹ of zero counts as 15. A hop is a site's lowest of its sort in r²SCAN, even where the defect would sooner ionise. A site has no value where none of that sort was converged, and may have none where its search suggests a lower one, so those that have one needn't be typical. Nor has it one in a method in which the hop is shallow, with a filled level at its start or a counted saddle over the conduction edge or within 0.3 eV of it. Of a site's hops that end with the same sort of bonds among anions, only the lowest counts, and none does where a lower way was left unjoined. Two sites that lead to one form and hop count once. Each quantity is over the sites that have it in all the methods shown, if there are at least four, and a method that lacks over a fifth of its sites isn't shown. Any groups are by the metals about the defect's anion at the start.", "film's_making": "The film is modelled by 7 cubic, periodic and stoichiometric cells of 156 atoms, with no surface and no hydrogen of their own. A learned potential cooled each from a melt, at 30 K/ps from 1,900 to 700 K, at no pressure. Most compositions were cooled more slowly, but those like this one then tend to crystallise. 1 more of this film's cells was dropped for beginning to crystallise. r²SCAN relaxed the cells to zero pressure, though a cube keeps a shear stress of about 1 GPa, and aged them: it put a vacancy (neutral, and +2) or a proton at each O, or a hydride beside each metal atom, relaxed, undid that and relaxed again, and kept any form that was over 0.04 eV lower with no O–O or metal–metal bond. A wider search can still find lower ones. A sputtered or ALD film isn't made so, and its structure may differ.", "known_errors": {"hops": "At 14 sites of seven such defects in two compositions, r²SCAN's search was repeated with about twice the starts and paths. Two, of F and Cl in an O's place, found lower starts and hadn't ended. Of the others' 14 lowest barriers, eight stayed within 0.05 eV, and six fell, by 3 to 23%, so a lower hop is often missed. Converged again in cells four times as large, in r²SCAN at the lower cutoff, 13 barriers moved by 0.06 eV (root mean square; 4% of their mean), and one of them by about 20%. Another, which moves 26 atoms, didn't converge there. At the same structures, 94 r²SCAN barriers, none of them O₂'s, differed in VASP by 0.05 eV (root mean square; 4% of their mean), and the oxide ion's by 9%. Against the RPA at the same structures, 131 barriers of F, Cl, N₂ and the oxide ion differed by 8% in r²SCAN, 4% in HSE06, 5% in DD-PBE0 and 14% in HISS (root mean squares, over their mean of 1.3 eV). These defects' prefactors weren't tested, and nor was the harmonic approximation."}, "lab_check": {"hops": "We know of no measured barrier or rate that is surely this defect's, so these values are unchecked."}, "density_g/cm³": 5.14, "sites": "7 in 7 cells, each an O that was chosen beside its cell's widest void", "sites_at_which_a_hop_was_found,_by_charge": {"0": 7}, "the barrier of the lowest hop found at charge 0 (N₂ moves to another place), in eV": {"sites": 6, "mean": {"r²SCAN": 1.49, "HSE06": 1.6, "DD-PBE0": 1.62, "HISS": 1.68, "HSE06, relaxed": 1.6}, "standard_deviation": {"r²SCAN": 0.4, "HSE06": 0.44, "DD-PBE0": 0.44, "HISS": 0.47, "HSE06, relaxed": 0.43}, "least": {"r²SCAN": 1.04, "HSE06": 1.08, "DD-PBE0": 1.08, "HISS": 1.08, "HSE06, relaxed": 1.09}, "most": {"r²SCAN": 2.01, "HSE06": 2.22, "DD-PBE0": 2.25, "HISS": 2.35, "HSE06, relaxed": 2.22}}, "log10 of the rate per second of the lowest hop found at charge 0 (N₂ moves to another place), at 100 °C": {"sites": 6, "mean": {"r²SCAN": -8.2, "HSE06": -9.7, "DD-PBE0": -9.9, "HISS": -10.7, "HSE06, relaxed": -9.7}, "standard_deviation": {"r²SCAN": 6.1, "HSE06": 6.6, "DD-PBE0": 6.5, "HISS": 6.7, "HSE06, relaxed": 6.5}}, "log10 of the rate per second of the lowest hop found at charge 0 (N₂ moves to another place), at 250 °C": {"sites": 6, "mean": {"r²SCAN": -2.4, "HSE06": -3.5, "DD-PBE0": -3.7, "HISS": -4.3, "HSE06, relaxed": -3.5}, "standard_deviation": {"r²SCAN": 4.6, "HSE06": 5.0, "DD-PBE0": 4.9, "HISS": 5.0, "HSE06, relaxed": 4.9}}, "log10 of the rate per second of the lowest hop found at charge 0 (N₂ moves to another place), at 400 °C": {"sites": 6, "mean": {"r²SCAN": 0.7, "HSE06": -0.1, "DD-PBE0": -0.2, "HISS": -0.7, "HSE06, relaxed": -0.1}, "standard_deviation": {"r²SCAN": 3.8, "HSE06": 4.0, "DD-PBE0": 4.0, "HISS": 4.0, "HSE06, relaxed": 4.0}}}